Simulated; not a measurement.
{"series": "Selective deposition: each precursor on a layer of Hacac [acetylacetone (enol)] on bare Mo(110)", "what_changes": "the precursor", "about": "These values are gathered from the members' own records, and the series may have further members that aren't given here. A pair of members is compared in the methods that have both. The methods disagree on it if two put it in opposite orders, each by more than any stated margin, and it's otherwise too close to tell if one is within that margin. Signs are counted likewise. A percentage is null where the mean size is within the margin. Agreement between methods doesn't show that they're right.", "quantities": [{"quantity": "the whole precursor's adsorption energy on the full layer, in eV", "methods_and_checks": ["Plane-wave PAW DFT on slabs in the DFT code. Learned potentials proposed the structures, r²SCAN+rVV10 converged them, and any other method is a single point on those. Energies have no zero-point terms. Each member has the fastest of its searched reactions, by transition-state theory at 250 °C and 10 Pa, so the sort can change along the series. A product can fall back until its by-product leaves, or until a further step uses it up, which is assumed to take a second. An H atom that splits off an arriving molecule on a metal is assumed not to return. The layer is one packing in a small periodic cell, on an ideal slab, and a missing molecule repeats in every cell. A real layer has a range of gaps, and boundaries and dirt, and can spread aside to make room. A co-reactant can also change it, as by hydrolysing a silane's remaining ligands. So these numbers don't say whether a real film grows. No barrier in a layer has been checked against a measurement. Forty cases on layers were searched again, from another seed and with twice the effort. In r²SCAN+rVV10, 76 bound states moved by 0.06 eV on average (5% of the binding), and three were lower by 0.2 to 0.9 eV. 126 reactions' tops moved by 0.15 eV (13% of their mean distance from the gas's level): 12 were lower by 0.2 to 1.3 eV, and 14 higher by 0.2 to 1.0. So the fastest rate at 250 °C moved over a hundredfold on 17 of 75 faces. Both searches share their potentials and their rules for sites, and can miss the same path. These are calculated steps on ideal slabs, and no forecast of whether or where a film grows, even where the methods agree. A rule that we built on such steps called 22 of 50 published cases of selective deposition rightly (44%), where always saying “no selectivity” gets 25."], "members": [{"member": "Hf(NMe₂)₄ [tetrakis(dimethylamido)hafnium]", "r²SCAN+rVV10": -0.76, "rev-vdW-DF2": -0.63, "optB88-vdW": -0.93}, {"member": "HfCl₄ [hafnium tetrachloride]", "r²SCAN+rVV10": -0.51, "rev-vdW-DF2": -0.41, "optB88-vdW": -0.6}, {"member": "Mo(MeCp)(CO)₂(NO) [dicarbonyl(methylcyclopentadienyl)(nitrosyl)molybdenum]", "r²SCAN+rVV10": -0.65, "rev-vdW-DF2": -0.54, "optB88-vdW": -0.77}, {"member": "Mo(NMe₂)₄ [tetrakis(dimethylamido)molybdenum]", "r²SCAN+rVV10": -0.73, "rev-vdW-DF2": -0.62, "optB88-vdW": -0.89}, {"member": "Mo(NtBu)₂(NMe₂)₂ [bis(tert-butylimido)bis(dimethylamido)molybdenum]", "r²SCAN+rVV10": -0.79, "rev-vdW-DF2": -0.64, "optB88-vdW": -0.99}, {"member": "Mo(cht)(CO)₃ [tricarbonyl(cycloheptatriene)molybdenum]", "r²SCAN+rVV10": -0.68, "rev-vdW-DF2": -0.58, "optB88-vdW": -0.81}, {"member": "MoCp₂H₂ [bis(cyclopentadienyl)dihydridomolybdenum]", "r²SCAN+rVV10": -0.61, "rev-vdW-DF2": -0.53, "optB88-vdW": -0.73}, {"member": "MoF₆ [molybdenum hexafluoride]", "note": "It's held by a transfer of charge, with no bond, and so this depends on its coverage.", "r²SCAN+rVV10": -1.69, "rev-vdW-DF2": -1.38, "optB88-vdW": -1.59}, {"member": "MoOCl₄ [tetrachlorooxomolybdenum]", "note": "It's held by a transfer of charge, with no bond, and so this depends on its coverage.", "r²SCAN+rVV10": -2.11, "rev-vdW-DF2": -1.69, "optB88-vdW": -1.93}, {"member": "MoO₂(acac)₂ [bis(acetylacetonato)dioxomolybdenum]", "r²SCAN+rVV10": -0.89, "rev-vdW-DF2": -0.77, "optB88-vdW": -1.09}, {"member": "MoO₂Br₂ [dibromodioxomolybdenum]", "note": "It binds more strongly beyond a barrier to its entry. It's held by a transfer of charge, with no bond, and so this depends on its coverage.", "r²SCAN+rVV10": -0.85, "rev-vdW-DF2": -0.7, "optB88-vdW": -0.88}, {"member": "MoO₂Cl₂ [dichlorodioxomolybdenum]", "note": "It's held by a transfer of charge, with no bond, and so this depends on its coverage.", "r²SCAN+rVV10": -0.79, "rev-vdW-DF2": -0.66, "optB88-vdW": -0.83}, {"member": "Ru(EtCp)₂ [bis(ethylcyclopentadienyl)ruthenium]", "r²SCAN+rVV10": -0.68, "rev-vdW-DF2": -0.57, "optB88-vdW": -0.81}, {"member": "Ru(tmm)(CO)₃ [tricarbonyl(trimethylenemethane)ruthenium]", "r²SCAN+rVV10": -0.54, "rev-vdW-DF2": -0.45, "optB88-vdW": -0.66}]}, {"quantity": "the energy of the fastest reaction's top on the full layer, from the reactants, in eV"}, {"quantity": "the whole precursor's adsorption energy on the layer with one molecule missing, in eV", "methods_and_checks": ["Plane-wave PAW DFT on slabs in the DFT code. Learned potentials proposed the structures, r²SCAN+rVV10 converged them, and any other method is a single point on those. Energies have no zero-point terms. Each member has the fastest of its searched reactions, by transition-state theory at 250 °C and 10 Pa, so the sort can change along the series. A product can fall back until its by-product leaves, or until a further step uses it up, which is assumed to take a second. An H atom that splits off an arriving molecule on a metal is assumed not to return. The layer is one packing in a small periodic cell, on an ideal slab, and a missing molecule repeats in every cell. A real layer has a range of gaps, and boundaries and dirt, and can spread aside to make room. A co-reactant can also change it, as by hydrolysing a silane's remaining ligands. So these numbers don't say whether a real film grows. No barrier in a layer has been checked against a measurement. Forty cases on layers were searched again, from another seed and with twice the effort. In r²SCAN+rVV10, 76 bound states moved by 0.06 eV on average (5% of the binding), and three were lower by 0.2 to 0.9 eV. 126 reactions' tops moved by 0.15 eV (13% of their mean distance from the gas's level): 12 were lower by 0.2 to 1.3 eV, and 14 higher by 0.2 to 1.0. So the fastest rate at 250 °C moved over a hundredfold on 17 of 75 faces. Both searches share their potentials and their rules for sites, and can miss the same path. These are calculated steps on ideal slabs, and no forecast of whether or where a film grows, even where the methods agree. A rule that we built on such steps called 22 of 50 published cases of selective deposition rightly (44%), where always saying “no selectivity” gets 25."], "members": [{"member": "Hf(NMe₂)₄ [tetrakis(dimethylamido)hafnium]", "r²SCAN+rVV10": -0.83, "rev-vdW-DF2": -0.66, "optB88-vdW": -0.99}, {"member": "HfCl₄ [hafnium tetrachloride]", "r²SCAN+rVV10": -1.54, "rev-vdW-DF2": -1.25, "optB88-vdW": -1.42}, {"member": "Mo(MeCp)(CO)₂(NO) [dicarbonyl(methylcyclopentadienyl)(nitrosyl)molybdenum]", "r²SCAN+rVV10": -0.93, "rev-vdW-DF2": -0.69, "optB88-vdW": -0.96}, {"member": "Mo(NMe₂)₄ [tetrakis(dimethylamido)molybdenum]", "r²SCAN+rVV10": -0.92, "rev-vdW-DF2": -0.83, "optB88-vdW": -1.13}, {"member": "Mo(NtBu)₂(NMe₂)₂ [bis(tert-butylimido)bis(dimethylamido)molybdenum]", "r²SCAN+rVV10": -0.96, "rev-vdW-DF2": -0.78, "optB88-vdW": -1.14}, {"member": "Mo(cht)(CO)₃ [tricarbonyl(cycloheptatriene)molybdenum]", "r²SCAN+rVV10": -1.63, "rev-vdW-DF2": -1.21, "optB88-vdW": -1.29}, {"member": "MoCp₂H₂ [bis(cyclopentadienyl)dihydridomolybdenum]", "r²SCAN+rVV10": -0.83, "rev-vdW-DF2": -0.69, "optB88-vdW": -0.93}, {"member": "MoF₆ [molybdenum hexafluoride]", "note": "No sound bound state of the whole precursor was found."}, {"member": "MoOCl₄ [tetrachlorooxomolybdenum]", "r²SCAN+rVV10": -4.38, "rev-vdW-DF2": -3.35, "optB88-vdW": -3.58}, {"member": "MoO₂(acac)₂ [bis(acetylacetonato)dioxomolybdenum]", "r²SCAN+rVV10": -2.95, "rev-vdW-DF2": -2.15, "optB88-vdW": -2.44}, {"member": "MoO₂Br₂ [dibromodioxomolybdenum]", "r²SCAN+rVV10": -4.72, "rev-vdW-DF2": -4.04, "optB88-vdW": -3.95}, {"member": "MoO₂Cl₂ [dichlorodioxomolybdenum]", "r²SCAN+rVV10": -3.3, "rev-vdW-DF2": -2.8, "optB88-vdW": -2.94}, {"member": "Ru(EtCp)₂ [bis(ethylcyclopentadienyl)ruthenium]", "r²SCAN+rVV10": -0.86, "rev-vdW-DF2": -0.73, "optB88-vdW": -0.98}, {"member": "Ru(tmm)(CO)₃ [tricarbonyl(trimethylenemethane)ruthenium]", "note": "It binds more strongly beyond a barrier to its entry.", "r²SCAN+rVV10": -0.59, "rev-vdW-DF2": -0.4, "optB88-vdW": -0.65}]}, {"quantity": "the energy of the fastest reaction's top on the layer with one molecule missing, from the reactants, in eV"}]}